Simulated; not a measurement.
{"series": "Wet etching by OH⁻, with 3 further water molecules: Ge(SiH₃)–SiH₃, with H or F on the centre", "what_changes": "the number of F groups on the centre", "about": "These values are gathered from the members' own records, and the series may have further members that aren't given here. A pair of members is compared in the methods that have both. The methods disagree on it if two put it in opposite orders, each by more than any stated margin, and it's otherwise too close to tell if one is within that margin. Signs are counted likewise. A percentage is null where the mean size is within the margin. Agreement between methods doesn't show that they're right.", "quantities": [{"quantity": "the free-energy barrier at 25 °C, in kJ/mol, as the largest rise from the separate reactants, their complex or an intermediate", "methods_and_checks": ["Each cluster is a free molecule, whose name gives the bond that breaks after a dash, or as atoms 1 and 2 of its SMILES, and one step's rate isn't a film's etch rate. The functionals' values are def2-TZVPD single points by PySCF 2.15.1, in SMD water unless another continuum is named, on B3LYP-D4's structures, which a learned potential proposed, and with B3LYP-D4's vibrations. Any CCSD(T) is Psi4 1.11's DLPNO, with MP2's correction to the basis limit and ωB97M-V's solvation. The separate reactants are the cluster alone, and the etchant with its waters, each at 1 mol/L but for water, which is pure. Every method's barrier is along the path whose top is the lowest found by ωB97M-V, though it may start from a minimum beside that path, and every method's highest free energy is on that same path, which needn't be the lowest by the other methods. These calculations missed their check against measurements. ωB97M-V's barriers are 13 kJ/mol (17%) off on average for molecules in water, and order 49 of 53 clearly different pairs rightly, but its differences are about as far off as the measured ones are large. Against films' etch rates it's 27 kJ/mol (30%) off for Si, Ge and their compounds, and 44 (54%) too low for metals' oxides. It orders only 24 of 35 clear pairs of films rightly, and wrongly makes nitride faster than silica in dilute HF, and Ge slower than Si in H₂O₂.", "Water's own path also runs in such a bath, so a barrier above water's doesn't mean that this etchant slows the step."], "members": [{"member": "GeH₂(SiH₃)–SiH₃", "note": "Direct.", "ωB97M-V": 121.0, "PBE0-D3(BJ)": 125.1, "r²SCAN-D4": 127.5, "LC-ωPBE-D3(BJ)": 135.7, "CCSD(T)": 127.1, "ωB97M-V in C-PCM": 116.8}, {"member": "GeH(SiH₃)F–SiH₃", "note": "Associative.", "ωB97M-V": 110.9, "PBE0-D3(BJ)": 104.6, "r²SCAN-D4": 110.2, "LC-ωPBE-D3(BJ)": 124.4, "ωB97M-V in C-PCM": 106.5}, {"member": "Ge(SiH₃)F₂–SiH₃", "note": "Associative.", "ωB97M-V": 119.6, "PBE0-D3(BJ)": 108.6, "r²SCAN-D4": 109.5, "LC-ωPBE-D3(BJ)": 125.4, "ωB97M-V in C-PCM": 117.9}], "agreement": {"margin": 4.0, "all methods": {"on_each_member's_sign": {"agree": 3, "disagree": 0}, "on_each_pair's_order": {"agree": 1, "disagree": 0, "too_close_to_tell": 2}}, "PBE0-D3(BJ) against ωB97M-V": {"on_each_member's_sign": {"agree": 3, "disagree": 0}, "on_each_pair's_order": {"agree": 1, "disagree": 0, "too_close_to_tell": 2}, "mean_difference": -4.4, "mean_absolute_difference_as_percent_of_the_mean_size": 6.1, "mean_absolute_difference_in_changes_between_members_as_percent_of_their_mean_size": 149.5}, "r²SCAN-D4 against ωB97M-V": {"on_each_member's_sign": {"agree": 3, "disagree": 0}, "on_each_pair's_order": {"agree": 1, "disagree": 0, "too_close_to_tell": 2}, "mean_difference": -1.43, "mean_absolute_difference_as_percent_of_the_mean_size": 4.9, "mean_absolute_difference_in_changes_between_members_as_percent_of_their_mean_size": 164.4}, "LC-ωPBE-D3(BJ) against ωB97M-V": {"on_each_member's_sign": {"agree": 3, "disagree": 0}, "on_each_pair's_order": {"agree": 1, "disagree": 0, "too_close_to_tell": 2}, "mean_difference": 11.3, "mean_absolute_difference_as_percent_of_the_mean_size": 9.7, "mean_absolute_difference_in_changes_between_members_as_percent_of_their_mean_size": 88.1}, "ωB97M-V in C-PCM against ωB97M-V": {"on_each_member's_sign": {"agree": 3, "disagree": 0}, "on_each_pair's_order": {"agree": 2, "disagree": 0, "too_close_to_tell": 1}, "mean_difference": -3.43, "mean_absolute_difference_as_percent_of_the_mean_size": 2.9, "mean_absolute_difference_in_changes_between_members_as_percent_of_their_mean_size": 26.7}}}, {"quantity": "the path's highest free energy above the separate reactants at 25 °C, in kJ/mol", "methods_and_checks": ["Each cluster is a free molecule, whose name gives the bond that breaks after a dash, or as atoms 1 and 2 of its SMILES, and one step's rate isn't a film's etch rate. The functionals' values are def2-TZVPD single points by PySCF 2.15.1, in SMD water unless another continuum is named, on B3LYP-D4's structures, which a learned potential proposed, and with B3LYP-D4's vibrations. Any CCSD(T) is Psi4 1.11's DLPNO, with MP2's correction to the basis limit and ωB97M-V's solvation. The separate reactants are the cluster alone, and the etchant with its waters, each at 1 mol/L but for water, which is pure. Every method's barrier is along the path whose top is the lowest found by ωB97M-V, though it may start from a minimum beside that path, and every method's highest free energy is on that same path, which needn't be the lowest by the other methods. These calculations missed their check against measurements. ωB97M-V's barriers are 13 kJ/mol (17%) off on average for molecules in water, and order 49 of 53 clearly different pairs rightly, but its differences are about as far off as the measured ones are large. Against films' etch rates it's 27 kJ/mol (30%) off for Si, Ge and their compounds, and 44 (54%) too low for metals' oxides. It orders only 24 of 35 clear pairs of films rightly, and wrongly makes nitride faster than silica in dilute HF, and Ge slower than Si in H₂O₂.", "Water's own path also runs in such a bath, so a barrier above water's doesn't mean that this etchant slows the step."], "members": [{"member": "GeH₂(SiH₃)–SiH₃", "ωB97M-V": 121.0, "PBE0-D3(BJ)": 125.1, "r²SCAN-D4": 127.5, "LC-ωPBE-D3(BJ)": 135.7, "CCSD(T)": 127.1, "ωB97M-V in C-PCM": 116.8}, {"member": "GeH(SiH₃)F–SiH₃", "ωB97M-V": 100.0, "PBE0-D3(BJ)": 102.2, "r²SCAN-D4": 101.5, "LC-ωPBE-D3(BJ)": 118.5, "ωB97M-V in C-PCM": 91.0}, {"member": "Ge(SiH₃)F₂–SiH₃", "ωB97M-V": 74.4, "PBE0-D3(BJ)": 73.4, "r²SCAN-D4": 65.1, "LC-ωPBE-D3(BJ)": 86.6, "ωB97M-V in C-PCM": 71.8}], "agreement": {"margin": 4.0, "all methods": {"on_each_member's_sign": {"agree": 3, "disagree": 0}, "on_each_pair's_order": {"agree": 3, "disagree": 0}}, "PBE0-D3(BJ) against ωB97M-V": {"on_each_member's_sign": {"agree": 3, "disagree": 0}, "on_each_pair's_order": {"agree": 3, "disagree": 0}, "mean_difference": 1.77, "mean_absolute_difference_as_percent_of_the_mean_size": 2.5, "mean_absolute_difference_in_changes_between_members_as_percent_of_their_mean_size": 10.9}, "r²SCAN-D4 against ωB97M-V": {"on_each_member's_sign": {"agree": 3, "disagree": 0}, "on_each_pair's_order": {"agree": 3, "disagree": 0}, "mean_difference": -0.433, "mean_absolute_difference_as_percent_of_the_mean_size": 5.9, "mean_absolute_difference_in_changes_between_members_as_percent_of_their_mean_size": 33.9}, "LC-ωPBE-D3(BJ) against ωB97M-V": {"on_each_member's_sign": {"agree": 3, "disagree": 0}, "on_each_pair's_order": {"agree": 3, "disagree": 0}, "mean_difference": 15.1, "mean_absolute_difference_as_percent_of_the_mean_size": 15.4, "mean_absolute_difference_in_changes_between_members_as_percent_of_their_mean_size": 13.5}, "ωB97M-V in C-PCM against ωB97M-V": {"on_each_member's_sign": {"agree": 3, "disagree": 0}, "on_each_pair's_order": {"agree": 3, "disagree": 0}, "mean_difference": -5.27, "mean_absolute_difference_as_percent_of_the_mean_size": 5.3, "mean_absolute_difference_in_changes_between_members_as_percent_of_their_mean_size": 13.7}}}]}